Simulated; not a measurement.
{"property": "ideal tensile strength", "host": "PtAl2", "host_structure": "fluorite-type", "load": "tension along [1 0 0]", "hydrostatic_pressure_GPa": 4, "series": ["The ideal strength of fluorite-type PtAl2 in tension along [1 0 0], by pressure"], "definition": "The crystal is stretched along [1 0 0], which is z, with its atoms and the other five stresses relaxed. The x axis is along [0 1 0]. The pressure, which is negative in tension, is applied first and kept. Strains are from that state, and stresses are beyond it. The ideal strength is the first peak of the true stress against the engineering strain, along a path that keeps the cell's periodicity and the symmetry that the load leaves. It is an upper bound for a crystal with no defects, and real ones usually fail far below it.", "method": "r²SCAN, PBEsol and RPBE each relaxed the crystal and followed its own path, in VASP 6.6.1 (a patched build), in a cell of 3 atoms with 2,744 k-points and Methfessel–Paxton smearing of 0.2 eV. All values are from plane waves to 600 eV and the PAW datasets Pt_sv_GW and Al. Stresses were corrected for the basis's Pulay stress. An optimiser of ours relaxed whatever the load's symmetry leaves free, until what was left should change the stress by about 1% or 0.02 GPa, though a point, even the peak, can be some 6% high where the crystal is about to give way. The highest point was then nudged, within that symmetry, and relaxed again more tightly. A fall of under 2% or 0.12 GPa isn't counted as a peak. The peak is the highest calculated point, so its strain can be off by half a step, and its stress can be about 2% low. The runs had no spin, and at the highest stress a start from parallel moments found no lower state. r²SCAN's path was tested near its highest stress, and further back if it was unstable there. The test took the phonons by finite displacements (Phonopy), at the 8 wavevectors of a supercell of 24 atoms with 216 k-points, and long waves in every direction from the elastic constants under that stress. It misses instabilities at other wavevectors, and any that has healed by that strain. Wavevectors are in the conventional cell's reciprocal vectors. A long wave's stiffness isn't given where a phonon at Γ is imaginary. There is no spin–orbit coupling, zero-point motion or temperature.", "known_errors": "Values of this sort haven't been checked against measurements. In a sample of cases, a finer k-mesh with less smearing moved most peaks by under 1%, but several metals' by up to 7%. Where a curve pauses, the mesh can also decide whether that pause counts as the first peak, and so change the value severalfold. Single points in a second code, our DFT code, on the same structures gave most peak stresses within 2%, and all over 1 GPa within 6%. A metal's first slope is less certain than its peak. ", "peak_stress_GPa": {"r2SCAN": 43.2, "PBEsol": 42.3, "RPBE": 36.7}, "agreement": "The methods span 6.5 GPa, or 16% of their mean size.", "strain_at_the_peak_percent": {"r2SCAN": 55.0, "PBEsol": 55.0, "RPBE": 55.0}, "how_the_path_ends": {"r2SCAN, PBEsol and RPBE": "The stress passes through a smooth peak."}, "earlier_instability": "In r²SCAN the path becomes unstable at about 8.1% strain and 6.97 GPa, which is 16% of its highest stress, by a long elastic wave that runs along about (1, 0, 0) in x, y and z and moves the atoms along (0, 1, 0). Beyond that the crystal would leave this path. It may fail there, or turn into a less symmetric form that carries more, which wasn't followed.", "unstrained_crystal": {"space_group": "Fm-3m (225)", "conventional_cell_to_which_the_indices_refer": {"r2SCAN": {"a_ang": 5.847}, "PBEsol": {"a_ang": 5.843}, "RPBE": {"a_ang": 5.917}}, "structure_r2SCAN": {"cell_ang": [[2.924, 2.924, 0.0], [0.0, 2.924, 2.924], [2.924, 0.0, 2.924]], "atoms_ang": ["Pt 0.000 0.000 0.000", "Al 1.462 1.462 1.462", "Al 4.386 4.386 4.386"]}}, "path_r2SCAN": {"columns": ["strain_percent", "stress_GPa", "enthalpy_meV_per_atom", "volume_change_percent", "strain_along_x_percent", "strain_along_y_percent", "the_Al–Al_bond_that_stretches_most_ang"], "rows": ["0.0 | 0.03 | 0.0 | 0.0 | 0.0 | 0.0 | 2.924", "1.0 | 1.01 | 0.5 | 0.2 | -0.4 | -0.4 | 2.953", "2.5 | 2.4 | 3.2 | 0.5 | -1.0 | -1.0 | 2.997", "5.0 | 4.57 | 12.0 | 1.0 | -1.9 | -1.9 | 3.07", "7.5 | 6.57 | 25.8 | 1.4 | -2.9 | -2.9 | 3.143", "10.0 | 8.4 | 43.9 | 1.7 | -3.8 | -3.8 | 3.216", "12.5 | 10.1 | 65.8 | 2.0 | -4.8 | -4.8 | 3.289", "15.0 | 12.2 | 91.9 | 2.4 | -5.6 | -5.6 | 3.362", "17.5 | 14.4 | 122.4 | 2.8 | -6.5 | -6.5 | 3.435", "20.0 | 16.8 | 157.3 | 3.2 | -7.3 | -7.3 | 3.508", "22.5 | 19.4 | 197.4 | 3.8 | -8.0 | -8.0 | 3.582", "25.0 | 22.3 | 243.1 | 4.5 | -8.6 | -8.6 | 3.655", "27.5 | 24.9 | 294.0 | 5.2 | -9.2 | -9.2 | 3.728", "30.0 | 27.5 | 349.8 | 6.0 | -9.7 | -9.7 | 3.801", "32.5 | 30.4 | 410.8 | 6.9 | -10.2 | -10.2 | 3.874", "35.0 | 33.0 | 477.0 | 8.1 | -10.5 | -10.5 | 3.947", "37.5 | 35.3 | 547.7 | 9.0 | -11.0 | -11.0 | 4.02", "40.0 | 37.3 | 622.1 | 10.0 | -11.4 | -11.4 | 4.093", "42.5 | 38.9 | 699.7 | 11.1 | -11.7 | -11.7 | 4.166", "45.0 | 40.3 | 779.8 | 12.2 | -12.0 | -12.0 | 4.239", "47.5 | 41.4 | 861.6 | 13.2 | -12.4 | -12.4 | 4.312", "50.0 | 42.2 | 944.9 | 14.3 | -12.7 | -12.7 | 4.386", "52.5 | 42.9 | 1029.0 | 15.5 | -13.0 | -13.0 | 4.459", "55.0 | 43.2 | 1113.5 | 16.7 | -13.2 | -13.2 | 4.532", "57.5 | 43.1 | 1197.8 | 17.8 | -13.5 | -13.5 | 4.605", "60.0 | 42.8 | 1281.1 | 18.8 | -13.8 | -13.8 | 4.678", "62.5 | 42.1 | 1362.8 | 19.8 | -14.1 | -14.1 | 4.751"]}, "tests_of_stability_r2SCAN": {"columns": ["strain_percent", "lowest_phonon", "stiffness_of_the_softest_long_wave_GPa"], "rows": ["7.5 | 1.41 THz at q = (0.5, 0.5, -0.5) | 4.3", "10.0 | 0.68 THz at q = (0.5, 0.5, -0.5) | -15.1", "12.5 | 1.19i THz at q = (0.5, 0.5, -0.5) | -26.9", "20.0 | 2.30i THz at q = (0.5, 0.5, -0.5) | -48.8", "32.5 | 2.48i THz at q = (0, 1, 0) | -108.9", "50.0 | 5.96i THz at q = (1, 0, 0) | –"]}, "path_PBEsol_strain_percent_and_stress_GPa": "0.0 0.01; 1.0 0.98; 2.5 2.28; 5.0 4.35; 7.5 6.21; 10.0 7.88; 12.5 9.53; 15.0 11.6; 17.5 13.5; 20.0 15.9; 22.5 18.5; 25.0 21.4; 27.5 24.0; 30.0 26.6; 32.5 29.4; 35.0 32.1; 37.5 34.4; 40.0 36.4; 42.5 38.1; 45.0 39.5; 47.5 40.6; 50.0 41.5; 52.5 42.1; 55.0 42.3; 57.5 42.2; 60.0 41.7; 62.5 40.8", "path_RPBE_strain_percent_and_stress_GPa": "0.0 0.0; 1.0 0.83; 2.5 1.98; 5.0 3.82; 7.5 5.46; 10.0 7.05; 12.5 8.53; 15.0 10.4; 17.5 12.1; 20.0 14.2; 22.5 16.5; 25.0 19.0; 27.5 21.3; 30.0 23.5; 32.5 26.0; 35.0 28.3; 37.5 30.3; 40.0 32.0; 42.5 33.4; 45.0 34.6; 47.5 35.5; 50.0 36.2; 52.5 36.6; 55.0 36.7; 57.5 36.5; 60.0 36.1; 62.5 35.4", "at_the_highest_stress_r2SCAN": {"space_group": "I4/mmm (139)", "stresses_xx_yy_zz_yz_xz_xy_GPa_tension_positive": [0.0, 0.0, 43.2, 0.0, 0.0, 0.0], "bonds_in_the_cell_with_their_lengths_unstrained_and_here_ang": ["2 Al–Al: 2.92 to 4.53", "8 Pt–Al: 2.53 to 2.89", "4 Al–Al: 2.92 to 2.54"], "structure": {"cell_ang": [[2.537, 2.537, 0.0], [0.0, 2.537, 4.532], [2.537, 0.0, 4.532]], "atoms_ang": ["Pt 0.000 0.000 0.000", "Al 1.268 1.268 2.266", "Al 3.805 3.805 6.798"]}}, "run_times": ["r²SCAN relaxation of the crystal, in VASP, 2 runs (3 atoms): 113 to 270 s each on 16 vCPUs (AMD EPYC, Intel Xeon).", "r²SCAN relaxations along the path, in VASP, 2 runs (3 atoms): 570 to 1,227 s each on 16 vCPUs (AMD EPYC).", "r²SCAN single point at the peak, and a trial of moments, in VASP (3 atoms): 180 s on 16 vCPUs (Intel Xeon).", "r²SCAN phonons and stiffness of the unstrained crystal, in VASP (24 atoms): 1,418 s on 32 vCPUs (AMD EPYC).", "r²SCAN phonons and stiffness of the strained crystal, in VASP, 6 runs (24 atoms): 1,097 to 2,888 s each on 32 vCPUs (AMD EPYC, Intel Xeon).", "PBEsol relaxation of the crystal, in VASP (3 atoms): 39 s on 16 vCPUs (Intel Xeon).", "PBEsol relaxations along the path, in VASP (3 atoms): 706 s on 16 vCPUs (Intel Xeon).", "RPBE relaxation of the crystal, in VASP (3 atoms): 36 s on 16 vCPUs (AMD EPYC).", "RPBE relaxations along the path, in VASP (3 atoms): 542 s on 16 vCPUs (Intel Xeon)."]}